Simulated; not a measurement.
{"formula": "Au2HfTe3", "space_group": "C2/m", "property": "Seebeck coefficient against doping and temperature", "of": {"carriers": "holes"}, "method": {"name": "Boltzmann equation at a constant relaxation time, on HSE06's bands with spin–orbit coupling, as our own script fitted them to its levels and r²SCAN's", "program": "The DFT code and BoltzTraP2 26.3.1", "known_error": "In our tests on 16 doped crystals with gaps under 1 eV in r²SCAN, it missed 66 measured coefficients by 20 μV/K in the median, and nine in ten by under 70. Our checks add no k-points between the lines that a note describes, so a value can occasionally be off by several times what they show, above all where many bands cross near an edge, as in a supercell."}, "notes": ["Each mass is that of one parabolic band with as many holes and the same conductivity or Seebeck coefficient. Those are of the holes alone, and count the undoped crystal's own among them.", "The values without an axis are for grains of all orientations side by side. In so low a symmetry the axes are the conductivity's principal ones, which are found anew at each doping and temperature.", "While one sign of carrier conducts, the coefficient depends on how the relaxation time changes with energy, and not on its length. The second set of values has scattering in proportion to the density of states, which in doped crystals missed measurements by more, nearly always falling short, and sometimes had the wrong sign.", "The highest power factor is sought among the dopings of 10¹⁷ to 10²¹ per cm³ that give the coefficient the carriers' own sign, and leave the Fermi level within 0.5 eV of the gap.", "Doping only moves the Fermi level in the static crystal's bands, which is crude at 10²¹ per cm³. Phonon drag and polarons are left out, and whether the crystal can be so doped or so heated isn't calculated.", "The remaining notes are on the crystal's structure and ground state.", "Without spin–orbit coupling, a narrow gap in r²SCAN+rVV10 of a compound of Sb, Te, Hg or Tl can be too wide as well as too narrow."], "structure": {"cell": {"a": 20.597, "b": 4.187, "c": 7.5, "beta": 96.11}, "sites": [["Au", "4i", 0.0498, 0, 0.1507], ["Au", "4i", 0.2962, 0, 0.5438], ["Hf", "4i", 0.3537, 0, 0.9352], ["Te", "4i", 0.0938, 0, 0.8218], ["Te", "4i", 0.2457, 0, 0.1924], ["Te", "4i", 0.4248, 0, 0.6236]], "relaxed_in": "r²SCAN+rVV10", "starting_structure": "a guess, made by putting other elements into another crystal's structure, and relaxing or resizing it with learned potentials"}, "values": {"net_doping_per_cm3": [1e+18, 1e+19, 1e+20, 1e+21], "seebeck_coefficient_microvolt_per_K": {"300 K": [494, 304, 144, 41], "600 K": [588, 413, 226, 78], "900 K": [54, 399, 277, 108]}, "seebeck_coefficient_with_scattering_by_density_of_states_microvolt_per_K": {"300 K": [390, 203, 78, 19], "600 K": [506, 321, 147, 40], "900 K": [178, 352, 203, 66]}, "seebeck_coefficient_by_axis_microvolt_per_K": {"best conducting": {"300 K": [505, 311, 133, 52], "600 K": [574, 393, 247, 95], "900 K": [53, 418, 301, 127]}, "second": {"300 K": [475, 288, 155, 20], "600 K": [599, 429, 201, 49], "900 K": [80, 379, 246, 78]}, "third": {"300 K": [516, 325, 152, 43], "600 K": [594, 424, 233, 75], "900 K": [9, 391, 278, 97]}}, "conductivity_over_relaxation_time_1e18_per_ohm_m_s": {"300 K": [0.049, 0.49, 4.6, 32], "600 K": [0.044, 0.42, 4.1, 31], "900 K": [0.19, 0.41, 3.6, 29]}, "conductivity_over_relaxation_time_by_axis_1e18_per_ohm_m_s": {"best conducting": {"300 K": [0.064, 0.65, 6.5, 50], "600 K": [0.054, 0.53, 5.1, 48], "900 K": [0.26, 0.56, 4.9, 46]}, "second": {"300 K": [0.061, 0.59, 5.1, 29], "600 K": [0.054, 0.52, 4.9, 26], "900 K": [0.2, 0.45, 3.8, 24]}, "third": {"300 K": [0.022, 0.23, 2.4, 19], "600 K": [0.023, 0.22, 2.2, 17], "900 K": [0.11, 0.22, 1.9, 16]}}, "undoped_seebeck_coefficient_microvolt_per_K": {"600 K": -58, "900 K": -53}, "undoped_seebeck_coefficient_with_scattering_by_density_of_states_microvolt_per_K": {"600 K": 216, "900 K": 96}, "undoped_seebeck_coefficient_by_axis_microvolt_per_K": {"best conducting": {"600 K": -113, "900 K": -56}, "second": {"600 K": 50, "900 K": -23}, "third": {"600 K": -132, "900 K": -98}}, "undoped_conductivity_over_relaxation_time_1e18_per_ohm_m_s": {"600 K": 0.01, "900 K": 0.19}, "undoped_conductivity_over_relaxation_time_by_axis_1e18_per_ohm_m_s": {"best conducting": {"600 K": 0.013, "900 K": 0.26}, "second": {"600 K": 0.011, "900 K": 0.19}, "third": {"600 K": 0.0058, "900 K": 0.11}}, "undoped_carriers_of_each_sign_per_cm3": {"600 K": 1.1e+17, "900 K": 2.4e+18}, "fermi_level_below_the_valence_band_top_eV": {"300 K": [-0.07, -0.01, 0.08, 0.26], "600 K": [-0.22, -0.1, 0.03, 0.24], "900 K": [-0.31, -0.21, -0.03, 0.23]}, "conductivity_mass_in_electron_masses": {"300 K": [0.57, 0.58, 0.61, 0.87], "600 K": [0.66, 0.66, 0.69, 0.92], "900 K": [0.77, 0.77, 0.79, 0.99]}, "seebeck_mass_in_electron_masses": {"300 K": [1.0, 1.1, 1.2, 1.4], "600 K": [1.2, 1.2, 1.3, 1.3], "900 K": [1.3, 1.3, 1.3, 1.3]}, "highest_power_factor_over_relaxation_time_1e10_W_per_m_K2_s": {"300 K": 9.7, "600 K": 25, "900 K": 38}, "doping_at_that_power_factor_per_cm3": {"300 K": 1e+20, "600 K": 3e+20, "900 K": 5e+20}, "seebeck_coefficient_at_that_power_factor_microvolt_per_K": {"300 K": 130, "600 K": 147, "900 K": 160}, "gap_of_these_bands_eV": 0.71}, "ground_state": {"method": "r²SCAN+rVV10", "program": "dft", "energy_above_hull_meV_per_atom": 45, "magnetic_order": "none"}, "notes_on_the_results": {"notes": ["The bands are r²SCAN's, corrected by a fit to HSE06's own levels at 36 k-points. Near the edges the fit misses a point that is left out of it by about 7 meV, on average.", "The bands have a gap of 0.71 eV, against a gap of 0.43 eV in r²SCAN with spin–orbit coupling. HSE06 was made self-consistent on a thin k-mesh, which can widen a narrow gap by about 0.05 eV.", "Within 0.3 eV of their top, the valence bands have maxima at Γ (one valley), at the zone-boundary point k = (1, 0, 0) (one valley, 0.07 eV lower) and at a point near k = (0.29, 0, 0.15) (2 valleys, 0.15 eV lower). Here k is in the reciprocal axes of the conventional cell. Valleys with a barrier of under 15 meV between them count as one. Where two bands cross, the interpolation can make the crossing look like a valley.", "The sums count the calculated bands' states within 1.2 eV of the band edges, with BoltzTraP2's limit on the Fermi function's argument (fd._FD_XMAX) set to 60. For the second set, our script finds the mean squared velocity at each energy in bins of 0.005 meV, on up to eight randomly shifted k-meshes.", "BoltzTraP2 interpolated the bands from 1,039 k-points that symmetry leaves distinct, and misses further points near the edges by about 1 meV. The crystal's lattice planes lie up to 10.2 Å apart, so each k-point near a band edge was put on a line of 12 across the zone, at right angles to those planes. As a check, the sums were repeated with lines of half as many, and with a Fourier series that is smoother from one line to the next, each time with other random shifts. That changes the given tables of Seebeck coefficients and conductivities by 3% or less, with a coefficient's size taken as at least 86 μV/K and at most 500.", "The undoped crystal's own electrons and holes change the coefficient by 10 μV/K or more up to 10¹⁸ per cm³ at 600 K and up to 10¹⁹ at 900 K, and the second set's often at heavier doping and lower temperature too. Those values hang on the gap, and on giving electrons and holes the same relaxation time.", "The undoped values hang on the gap, and the coefficient above all on the assumption that electrons and holes have the same relaxation time. At 600 and 900 K the two sets disagree even in its sign, so the bands alone don't settle it. At 300 K so few carriers cross the gap that they aren't given."]}, "run_times": {"this_property": ["r²SCAN single point, 2 runs (12 atoms): 10 s (36 k-points) and 36 s (135 k-points) on 4 vCPUs (AMD EPYC).", "r²SCAN single point with band energies, 2 runs (12 atoms, 80 k-points): 9 s (bands at 31 k-points) and 18 s (bands at 131 k-points) on 16 vCPUs (AMD EPYC).", "r²SCAN single point with band energies (12 atoms, 80 k-points, bands at 25 k-points): 25 s on 4 vCPUs (AMD EPYC).", "r²SCAN+SOC single point with band energies, 10 runs (12 atoms, 60 k-points): from 16 s (bands at 20 k-points) to 1.8 min (bands at 61 k-points) on 16 vCPUs, summing to 9.1 min.", "Gaussian-process model of a hybrid's correction to the bands, 3 runs: 1 to 2 s each on 4 vCPUs (Intel Xeon), summing to 5 s.", "HSE06+SOC single point with band energies, 5 runs (12 atoms, 15 k-points, bands at 6 k-points, light settings): 44 s to 2.5 min each on 32 vCPUs, summing to 9.1 min.", "r²SCAN+SOC single point with band energies, 9 runs (12 atoms, 60 k-points): from 57 s (bands at 67 k-points) to 2.1 min (bands at 66 k-points) on 16 vCPUs (Intel Xeon), summing to 15 min.", "BoltzTraP2, band interpolation and Boltzmann transport, 3 runs (12 atoms, 10 bands): from 23 s to 26 s (both of those: 1,039 irreducible k-points) on 4 vCPUs (AMD EPYC), summing to 73 s.", "BoltzTraP2, band interpolation and search for valleys (12 atoms, 10 bands, 446 irreducible k-points): 9 s on 4 vCPUs (AMD EPYC).", "Together these used 11 vCPU-hours."]}}